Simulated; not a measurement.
{"material": "P6₃/mcm Sc₅Ge₃(0001) on P2₁ Te₂O₅(100)", "family": "metals on semiconductors and insulators", "design": {"substrate": "Te2O5", "film": "Sc5Ge3", "fit": 1}, "method": "One abrupt interface between two stoichiometric slabs in vacuum, at 0 K, with the film strained to the substrate. Indices are on the axes of each space group's standard setting. Each crystal was relaxed beforehand in r²SCAN+rVV10 in VASP. The learned potential PET-MAD ranked its faces and endings, and with D3 chose the arrangement, and but for magnetic metals and some other magnets set the film's thinning and inner displacements and each slab's far face, which DFT holds as they are. r²SCAN+rVV10 in our DFT code (PAW, 480 eV, dipole correction) relaxed up to 6 Å on each side of the interface, and the same atoms of each slab alone, for up to three pairs of endings. The values are those of the pair with the highest work of separation less the cost of its two cuts, which is the potential's less what the bare slabs gain in DFT. Band edges are those of the unstrained bulk crystals in HSE06, plus any spin–orbit shift from r²SCAN in VASP, lined up by the atoms' potentials in each slab's middle, and followed to the interface along any field there.", "check_against_measurements": {"summary": "The barriers were compared with published measurements on 249 pairs, whatever face was measured and with a pair's two barriers related by its measured gap, and were 0.45 eV off for electrons and 0.53 for holes (root mean square), with the largest misses on wide gaps. Their differences between two substrates under one metal beat predicting none, though for electrons only narrowly without the gaps of over 5 eV, but those between two metals on one substrate didn't: they were 0.44 eV off against 0.38, though 70% of those measured at 0.2 eV or more had the right sign. The works were compared with those of 62 pairs, mostly from liquid drops on ceramics or glass and then raised by 28% (the median by which the solid metals' calculated surface energies exceed their liquids' measured surface tensions), and were 0.76 J/m² too high on average, most of all on nitrides, SiC and diamond, and their differences were worse than predicting none (1.04 against 0.54 J/m²). The dipole is unchecked. Where two metals' barriers were calculated to differ by 0.65 eV or more, the measured difference was typically a third of that, so a ranking of metals is the calculation's, and may not hold in real contacts. The 25 electron barriers that were calculated at 0.6 eV or less, with 1.5 eV or more for holes, were 0.5 eV too low on average. About a fifth of the library was added after this comparison: most of its magnets, ordered alloys and semimetals, every crystal of over 24 atoms, and those with Pr, Nd or a noble gas. Eleven electron barriers with those metals, seven of them Cr's, were then 0.77 eV off, or 0.43 without Cr on BN, which was 2.2 eV too low. Three more were stopped unfinished.", "properties": {"electron barrier": {"bar": "missed, with an error in a change of substrate of 0.63 eV, against a bar of 0.40 and 1.31 for predicting no change", "least_change_taken_as_resolved": "0.65 eV"}, "hole barrier": {"bar": "missed, with an error in a change of substrate of 0.80 eV, against a bar of 0.40 and 1.71 for predicting no change", "least_change_taken_as_resolved": "0.8 eV"}}, "failed": {"a barrier's change between two metals on one substrate": "an error of 0.44 eV, against a bar of 0.40 and 0.38 for predicting no change", "work of separation": "an error in a change of 1.04 J/m², against a bar of 0.45 and 0.54 for predicting no change"}}, "known_limit": "Against measurements of liquid metals on crystals with a gap, this method's works of separation did worse than predicting no change. They are those of ideal, clean faces, and can be many times the measured ones, above all on diamond, SiC and nitrides.", "warnings": ["Nothing tests how far the two crystals would react in time, or whether this interface could be grown. Other faces, endings or oxygen contents can give very different values."], "caution": "Some of these results are doubtful; see the notes after them.", "substrate": {"formula": "Te2O5", "space_group": "P2_1", "lattice_lengths_A": [5.371, 4.681, 7.903], "face": "(100)", "cells_in_the_ending": 1, "outer_planes_before_relaxing": "O, O at 1.0 Å, Te at 1.4 Å, TeO₂ at 2.0 Å", "on_the_relaxed_bare_face": "each element's outermost atom lies at a depth of 0.0 Å for O and 1.7 Å for Te", "hse06_gap_eV": 3.33, "r2scan_rvv10_gap_without_spin_orbit_coupling_eV": 2.56, "spin_orbit_coupling_included": true, "bare_ionisation_energy_eV": 9.53, "bare_electron_affinity_eV": 6.2}, "film": {"formula": "Sc5Ge3", "space_group": "P6_3/mcm", "lattice_lengths_A": [7.926, 7.926, 5.889], "face": "(0001)", "cells_in_the_ending": 1, "outer_planes_before_relaxing": "Sc₂, Sc₃Ge₃ at 1.5 Å, Sc₂ at 2.9 Å", "on_the_relaxed_bare_face": "each element's outermost atom lies at a depth of 0.0 Å for Sc and 1.2 Å for Ge", "note": "The lattice lengths are the unstrained crystal's, and the bare levels the strained film's.", "bare_work_function_eV": 2.42}, "fit": "2 cells of Sc₅Ge₃(0001) on 3 of Te₂O₅(100), with [11-20] along [001], in 111.0 Å² and 232 atoms; the film is strained by +2.3% and −0.3% in the plane and −0.4% along its normal", "values": {"electron_barrier_eV": 0.03, "hole_barrier_eV": 3.31, "work_of_separation_J_per_m2": 5.6, "shortest_distance_across_A": 1.88, "interface_dipole_eV": -3.8}, "standard_errors": {"electron_barrier_eV": 0.2, "hole_barrier_eV": 0.2, "interface_dipole_eV": 0.2}, "definitions": {"electron_barrier_eV": "The substrate's conduction edge less the Fermi level.", "hole_barrier_eV": "The Fermi level less the substrate's valence edge.", "work_of_separation_J_per_m2": "The energy to part the interface into two relaxed slabs, with the film still strained.", "shortest_distance_across_A": "The shortest distance between an atom of the substrate and one of the film.", "interface_dipole_eV": "How far joining raises the film's levels against the substrate's, from where a common vacuum level puts them.", "standard_errors": "Rough allowances for tied endings, a field in a slab, charge in r²SCAN's bands or a semimetal's gap on the k-mesh. They aren't statistical, and leave out the method's own error."}, "search": ["the learned potential PET-MAD, with D3's dispersion, relaxed 120 placings of 6 pairs of endings, and has a work of separation of 5.66 J/m² for this one", "Te₂O₅ ends, before relaxing and in one cell of its face, in O, O at 1.0 Å, Te at 1.4 Å, TeO₂ at 2.0 Å", "Sc₅Ge₃ ends, before relaxing and in one cell of its face, in Sc₂, Sc₃Ge₃ at 1.5 Å, Sc₂ at 2.9 Å"], "other_endings": [], "bonding": "shortest distance across 1.88 Å (Sc–O, the film's atom first); contacts within 1.17 times their covalent radii and 0.7 Å of both atoms' shortest: Sc–O 20.7 per nm² at 1.88–2.46 Å", "structure": {"cell_A": [[0.0, 7.903, 0.0], [-14.042, 0.0, 0.0], [0.0, 0.0, 46.08]], "symbols": "O O Te O Te O O O O Te O Te O O O O Te O Te O O O O Te O Te O O O O Te O Te O O O O Te O Te O O O O Te O Te O O O O Te O Te O O O O Te O Te O O O O Te O Te O O O O Te O Te O O O O Te O Te O O O O Te O Te O O O O Te O Te O O O O Te O Te O O O O Te O Te O O O O Te O Te O O O O Te O Te O O O O Te O Te O O O O Te O Te O O O O Te O Te O O O O Te O Te O O O O Te O Te O O O O Te O Te O O Sc Sc Sc Ge Ge Ge Sc Sc Sc Sc Sc Ge Ge Ge Sc Sc Sc Sc Sc Ge Ge Ge Sc Sc Sc Sc Sc Ge Ge Ge Sc Sc Sc Sc Sc Ge Ge Ge Sc Sc Sc Sc Sc Ge Ge Ge Sc Sc Sc Sc Sc Ge Ge Ge Sc Sc Sc Sc Sc Ge Ge Ge Sc Sc", "substrate_atoms": 168, "positions_from_the_learned_potential_A": [[-7.07, 4.75, 6.69], [-8.55, 2.86, 7.95], [-7.52, 4.41, 8.38], [-6.62, 6.08, 8.92], [-9.42, 1.36, 8.99], [-7.77, 0.47, 9.09], [-6.33, 3.4, 9.52], [-8.74, 5.0, 9.8], [-5.45, 0.09, 10.52], [-7.08, 7.05, 10.51], [-8.9, 2.38, 10.56], [-5.19, 3.95, 11.07], [-6.06, 5.52, 11.54], [-6.28, 2.78, 12.16], [-8.61, 4.25, 12.48], [-8.38, 1.48, 13.16], [-7.53, 3.07, 13.6], [-6.58, 4.66, 14.1], [-9.35, 7.88, 14.18], [-7.71, 6.99, 14.27], [-6.3, 2.07, 14.74], [-8.64, 3.55, 15.13], [-5.37, 6.53, 15.6], [-7.01, 5.64, 15.69], [-8.92, 0.96, 15.77], [-5.19, 2.55, 16.27], [-6.04, 4.14, 16.71], [-6.31, 1.41, 17.34], [-8.65, 2.81, 17.72], [-8.38, 0.08, 18.34], [-7.53, 1.67, 18.78], [-6.58, 3.25, 19.28], [-9.35, 6.48, 19.37], [-7.71, 5.59, 19.45], [-6.3, 0.67, 19.92], [-8.64, 2.15, 20.31], [-5.37, 5.13, 20.78], [-7.01, 4.24, 20.87], [-8.92, 7.46, 20.95], [-5.19, 1.14, 21.45], [-6.04, 2.74, 21.89], [-6.28, 7.8, 22.53], [-8.68, 1.32, 22.96], [-8.29, 6.13, 23.18], [-7.55, 0.06, 23.93], [-6.37, 1.69, 24.74], [-9.49, 5.19, 24.24], [-8.07, 3.74, 24.22], [-5.86, 6.49, 24.88], [-8.18, 0.14, 26.77], [-5.83, 3.98, 26.05], [-7.36, 2.9, 25.77], [-8.69, 5.32, 26.1], [-5.52, 6.35, 26.77], [-6.18, 1.59, 28.87], [-8.43, 6.44, 28.69], [-2.39, 4.75, 6.69], [-3.87, 2.86, 7.95], [-2.84, 4.41, 8.38], [-1.94, 6.08, 8.92], [-4.74, 1.36, 8.99], [-3.09, 0.47, 9.09], [-1.65, 3.4, 9.52], [-4.06, 5.0, 9.8], [-0.77, 0.09, 10.52], [-2.4, 7.05, 10.51], [-4.22, 2.38, 10.56], [-0.51, 3.95, 11.07], [-1.38, 5.52, 11.54], [-1.6, 2.78, 12.16], [-3.92, 4.25, 12.48], [-3.7, 1.48, 13.16], [-2.85, 3.07, 13.6], [-1.9, 4.66, 14.1], [-4.67, 7.88, 14.18], [-3.03, 6.99, 14.27], [-1.62, 2.07, 14.74], [-3.96, 3.55, 15.13], [-0.69, 6.53, 15.6], [-2.33, 5.64, 15.69], [-4.24, 0.96, 15.77], [-0.5, 2.55, 16.27], [-1.36, 4.14, 16.71], [-1.63, 1.41, 17.34], [-3.97, 2.81, 17.72], [-3.7, 0.08, 18.34], [-2.85, 1.67, 18.78], [-1.9, 3.25, 19.28], [-4.67, 6.48, 19.37], [-3.03, 5.59, 19.45], [-1.62, 0.67, 19.92], [-3.96, 2.15, 20.31], [-0.69, 5.13, 20.78], [-2.33, 4.24, 20.87], [-4.24, 7.46, 20.95], [-0.5, 1.14, 21.45], [-1.36, 2.74, 21.89], [-1.54, 7.81, 22.64], [-3.97, 1.26, 22.95], [-3.32, 6.01, 23.39], [-2.94, 7.84, 23.9], [-1.78, 1.53, 25.96], [-4.56, 4.75, 24.32], [-3.16, 3.42, 24.84], [-1.14, 6.95, 25.31], [-4.7, 0.13, 26.97], [-2.11, 3.87, 27.47], [-3.23, 2.62, 26.66], [-3.9, 5.54, 26.06], [-0.91, 0.02, 26.93], [-2.65, 1.45, 28.55], [-3.79, 6.21, 28.85], [-11.75, 4.75, 6.69], [-13.23, 2.86, 7.95], [-12.2, 4.41, 8.38], [-11.3, 6.08, 8.92], [-0.06, 1.36, 8.99], [-12.45, 0.47, 9.09], [-11.01, 3.4, 9.52], [-13.43, 5.0, 9.8], [-10.13, 0.09, 10.52], [-11.76, 7.05, 10.51], [-13.58, 2.38, 10.56], [-9.87, 3.95, 11.07], [-10.74, 5.52, 11.54], [-10.96, 2.78, 12.16], [-13.29, 4.25, 12.48], [-13.06, 1.48, 13.16], [-12.21, 3.07, 13.6], [-11.26, 4.66, 14.1], [-14.03, 7.88, 14.18], [-12.39, 6.99, 14.27], [-10.98, 2.07, 14.74], [-13.32, 3.55, 15.13], [-10.05, 6.53, 15.6], [-11.69, 5.64, 15.69], [-13.6, 0.96, 15.77], [-9.87, 2.55, 16.27], [-10.72, 4.14, 16.71], [-10.99, 1.41, 17.34], [-13.33, 2.81, 17.72], [-13.06, 0.08, 18.34], [-12.21, 1.67, 18.78], [-11.26, 3.25, 19.28], [-14.03, 6.48, 19.37], [-12.39, 5.59, 19.45], [-10.98, 0.67, 19.92], [-13.32, 2.15, 20.31], [-10.05, 5.13, 20.78], [-11.69, 4.24, 20.87], [-13.6, 7.46, 20.95], [-9.87, 1.14, 21.45], [-10.72, 2.74, 21.89], [-11.01, 0.02, 22.62], [-13.38, 1.45, 23.04], [-12.75, 5.52, 24.73], [-12.16, 0.35, 24.09], [-11.34, 1.96, 25.04], [-0.3, 4.91, 25.35], [-13.64, 3.19, 26.13], [-10.18, 7.02, 25.05], [-13.18, 0.48, 26.61], [-11.35, 4.37, 27.12], [-12.01, 2.56, 26.82], [-0.16, 5.68, 27.37], [-9.61, 6.8, 26.99], [-9.97, 1.03, 28.52], [-12.45, 7.35, 29.41], [-4.47, 3.47, 39.38], [-13.35, 2.65, 39.37], [-1.16, 7.43, 39.38], [-1.94, 2.06, 39.39], [-6.33, 1.54, 39.36], [-3.7, 6.01, 39.39], [-3.98, 0.57, 38.22], [-1.66, 4.52, 38.22], [-1.03, 1.55, 36.59], [-13.35, 6.55, 36.59], [-4.6, 5.51, 36.59], [-3.6, 2.98, 36.61], [-13.35, 3.66, 36.61], [-2.04, 6.93, 36.61], [-1.65, 4.52, 35.17], [-3.99, 0.57, 35.17], [-4.59, 3.57, 33.75], [-13.36, 2.47, 33.7], [-1.02, 7.5, 33.77], [-2.04, 2.15, 33.72], [-6.31, 1.44, 33.74], [-3.57, 6.09, 33.71], [-3.96, 0.64, 32.24], [-1.59, 4.52, 32.1], [-1.53, 1.75, 30.14], [-13.28, 6.63, 31.1], [-4.4, 5.69, 30.73], [-3.71, 3.14, 31.0], [-13.4, 3.69, 30.31], [-1.87, 7.09, 31.04], [-1.96, 5.35, 28.72], [-4.38, 0.48, 28.94], [-11.49, 7.42, 39.38], [-6.33, 6.6, 39.37], [-8.19, 3.47, 39.38], [-8.96, 6.01, 39.39], [-13.35, 5.49, 39.36], [-10.72, 2.06, 39.39], [-11.0, 4.52, 38.22], [-8.68, 0.57, 38.22], [-8.06, 5.5, 36.59], [-6.33, 2.6, 36.59], [-11.62, 1.55, 36.59], [-10.62, 6.93, 36.61], [-6.33, 7.62, 36.61], [-9.06, 2.98, 36.61], [-8.67, 0.57, 35.17], [-11.01, 4.52, 35.17], [-11.66, 7.5, 33.82], [-6.32, 6.45, 33.71], [-8.07, 3.54, 33.69], [-9.13, 6.08, 33.54], [-13.35, 5.34, 33.72], [-10.61, 2.12, 33.81], [-11.09, 4.18, 31.94], [-8.65, 0.7, 32.19], [-8.22, 5.63, 30.47], [-6.28, 2.49, 30.67], [-11.28, 1.12, 29.85], [-10.49, 6.76, 31.41], [-6.3, 7.51, 31.09], [-8.9, 3.0, 30.83], [-8.01, 0.64, 28.8], [-12.4, 5.58, 28.3]], "relaxed_positions_A": [[-7.07, 4.75, 6.69], [-8.55, 2.86, 7.95], [-7.52, 4.41, 8.38], [-6.62, 6.08, 8.92], [-9.42, 1.36, 8.99], [-7.77, 0.47, 9.09], [-6.33, 3.4, 9.52], [-8.74, 5.0, 9.8], [-5.45, 0.09, 10.52], [-7.08, 7.05, 10.51], [-8.9, 2.38, 10.56], [-5.19, 3.95, 11.07], [-6.06, 5.52, 11.54], [-6.28, 2.78, 12.16], [-8.61, 4.25, 12.48], [-8.38, 1.48, 13.16], [-7.53, 3.07, 13.6], [-6.58, 4.66, 14.1], [-9.35, 7.88, 14.18], [-7.71, 6.99, 14.27], [-6.3, 2.07, 14.74], [-8.64, 3.55, 15.13], [-5.37, 6.53, 15.6], [-7.01, 5.64, 15.69], [-8.92, 0.96, 15.77], [-5.19, 2.55, 16.27], [-6.04, 4.14, 16.71], [-6.31, 1.41, 17.34], [-8.65, 2.81, 17.72], [-8.38, 0.08, 18.34], [-7.53, 1.67, 18.78], [-6.58, 3.25, 19.28], [-9.35, 6.48, 19.37], [-7.71, 5.59, 19.45], [-6.3, 0.67, 19.92], [-8.64, 2.15, 20.31], [-5.37, 5.13, 20.78], [-7.01, 4.24, 20.87], [-8.92, 7.46, 20.95], [-5.19, 1.14, 21.45], [-6.04, 2.74, 21.89], [-6.3, 7.85, 22.48], [-8.68, 1.3, 22.92], [-8.19, 6.15, 23.19], [-7.53, 0.04, 23.93], [-6.35, 1.73, 24.71], [-9.49, 5.26, 24.25], [-8.08, 3.76, 24.22], [-5.86, 6.65, 24.84], [-8.18, 0.24, 26.78], [-5.78, 4.05, 25.98], [-7.3, 2.95, 25.74], [-8.65, 5.42, 26.06], [-5.57, 6.49, 26.73], [-6.25, 1.73, 28.86], [-8.45, 6.5, 28.67], [-2.39, 4.75, 6.69], [-3.87, 2.86, 7.95], [-2.84, 4.41, 8.38], [-1.94, 6.08, 8.92], [-4.74, 1.36, 8.99], [-3.09, 0.47, 9.09], [-1.65, 3.4, 9.52], [-4.06, 5.0, 9.8], [-0.77, 0.09, 10.52], [-2.4, 7.05, 10.51], [-4.22, 2.38, 10.56], [-0.51, 3.95, 11.07], [-1.38, 5.52, 11.54], [-1.6, 2.78, 12.16], [-3.92, 4.25, 12.48], [-3.7, 1.48, 13.16], [-2.85, 3.07, 13.6], [-1.9, 4.66, 14.1], [-4.67, 7.88, 14.18], [-3.03, 6.99, 14.27], [-1.62, 2.07, 14.74], [-3.96, 3.55, 15.13], [-0.69, 6.53, 15.6], [-2.33, 5.64, 15.69], [-4.24, 0.96, 15.77], [-0.5, 2.55, 16.27], [-1.36, 4.14, 16.71], [-1.63, 1.41, 17.34], [-3.97, 2.81, 17.72], [-3.7, 0.08, 18.34], [-2.85, 1.67, 18.78], [-1.9, 3.25, 19.28], [-4.67, 6.48, 19.37], [-3.03, 5.59, 19.45], [-1.62, 0.67, 19.92], [-3.96, 2.15, 20.31], [-0.69, 5.13, 20.78], [-2.33, 4.24, 20.87], [-4.24, 7.46, 20.95], [-0.5, 1.14, 21.45], [-1.36, 2.74, 21.89], [-1.58, 7.83, 22.53], [-3.99, 1.23, 22.94], [-3.25, 6.1, 23.44], [-2.84, 7.89, 23.92], [-1.6, 1.67, 25.98], [-4.47, 4.79, 24.39], [-3.07, 3.55, 24.85], [-0.94, 7.07, 25.28], [-4.76, 0.26, 26.96], [-2.12, 3.95, 27.47], [-3.12, 2.61, 26.69], [-3.91, 5.71, 26.06], [-0.87, 0.05, 26.98], [-2.72, 1.52, 28.49], [-4.03, 6.31, 28.89], [-11.75, 4.75, 6.69], [-13.23, 2.86, 7.95], [-12.2, 4.41, 8.38], [-11.3, 6.08, 8.92], [-0.06, 1.36, 8.99], [-12.45, 0.47, 9.09], [-11.01, 3.4, 9.52], [-13.43, 5.0, 9.8], [-10.13, 0.09, 10.52], [-11.76, 7.05, 10.51], [-13.58, 2.38, 10.56], [-9.87, 3.95, 11.07], [-10.74, 5.52, 11.54], [-10.96, 2.78, 12.16], [-13.29, 4.25, 12.48], [-13.06, 1.48, 13.16], [-12.21, 3.07, 13.6], [-11.26, 4.66, 14.1], [-14.03, 7.88, 14.18], [-12.39, 6.99, 14.27], [-10.98, 2.07, 14.74], [-13.32, 3.55, 15.13], [-10.05, 6.53, 15.6], [-11.69, 5.64, 15.69], [-13.6, 0.96, 15.77], [-9.87, 2.55, 16.27], [-10.72, 4.14, 16.71], [-10.99, 1.41, 17.34], [-13.33, 2.81, 17.72], [-13.06, 0.08, 18.34], [-12.21, 1.67, 18.78], [-11.26, 3.25, 19.28], [-14.03, 6.48, 19.37], [-12.39, 5.59, 19.45], [-10.98, 0.67, 19.92], [-13.32, 2.15, 20.31], [-10.05, 5.13, 20.78], [-11.69, 4.24, 20.87], [-13.6, 7.46, 20.95], [-9.87, 1.14, 21.45], [-10.72, 2.74, 21.89], [-11.05, 0.02, 22.5], [-13.41, 1.42, 22.96], [-12.58, 5.56, 24.94], [-12.12, 0.36, 24.06], [-11.43, 1.92, 24.75], [-0.1, 4.94, 25.61], [-13.07, 3.7, 26.83], [-10.13, 7.08, 24.93], [-13.16, 0.66, 27.02], [-10.87, 4.71, 27.93], [-11.15, 3.22, 26.57], [-0.28, 5.84, 27.43], [-9.6, 6.87, 27.02], [-10.09, 0.85, 28.62], [-12.6, 7.12, 29.35], [-4.6, 3.6, 39.42], [-13.48, 2.78, 39.4], [-1.29, 7.56, 39.42], [-2.07, 2.19, 39.42], [-6.46, 1.67, 39.39], [-3.83, 6.14, 39.42], [-4.11, 0.7, 38.25], [-1.79, 4.66, 38.25], [-1.16, 1.68, 36.62], [-13.48, 6.68, 36.62], [-4.73, 5.64, 36.62], [-3.72, 3.11, 36.65], [-13.48, 3.8, 36.64], [-2.17, 7.06, 36.64], [-1.78, 4.65, 35.21], [-4.11, 0.7, 35.21], [-4.71, 3.7, 33.72], [-13.5, 2.58, 33.64], [-1.16, 7.63, 33.76], [-2.2, 2.28, 33.78], [-6.44, 1.55, 33.73], [-3.68, 6.22, 33.71], [-4.07, 0.8, 32.25], [-1.7, 4.61, 32.14], [-1.64, 1.81, 30.17], [-13.36, 6.75, 31.14], [-4.61, 5.81, 30.8], [-3.78, 3.29, 30.91], [-13.57, 3.56, 30.57], [-2.0, 7.15, 31.04], [-2.27, 5.39, 28.81], [-4.51, 0.59, 28.96], [-11.62, 7.55, 39.42], [-6.46, 6.73, 39.4], [-8.31, 3.61, 39.42], [-9.09, 6.14, 39.42], [-13.48, 5.62, 39.39], [-10.85, 2.19, 39.42], [-11.13, 4.65, 38.25], [-8.81, 0.7, 38.25], [-8.18, 5.63, 36.62], [-6.46, 2.73, 36.62], [-11.75, 1.69, 36.62], [-10.75, 7.06, 36.65], [-6.46, 7.75, 36.64], [-9.19, 3.11, 36.64], [-8.8, 0.7, 35.21], [-11.14, 4.66, 35.21], [-11.77, 7.62, 33.85], [-6.44, 6.59, 33.71], [-8.17, 3.66, 33.63], [-9.23, 6.2, 33.61], [-13.5, 5.45, 33.77], [-10.72, 2.24, 33.87], [-11.17, 4.14, 31.91], [-8.87, 0.86, 32.15], [-8.29, 5.74, 30.48], [-6.36, 2.63, 30.63], [-11.96, 1.06, 28.71], [-10.59, 6.78, 31.46], [-6.44, 7.69, 31.12], [-8.93, 3.14, 30.77], [-8.09, 0.74, 28.82], [-12.63, 5.2, 28.53]], "largest_force_eV_per_A": 0.061}, "notes_on_the_results": {"warnings": ["The Fermi level has reached r²SCAN's own conduction band, whose carriers hold it back, so the barriers are less sure. The edges are read just behind the relaxed atoms.", "The joined cell has rearranged, moving an atom of O in Te₂O₅ by 2.3 Å and an atom of Sc in Sc₅Ge₃ by 2.2 Å, and another search could end elsewhere.", "The crystals have begun to react or mix, and the values include that. These atoms have lost at least half of their shortest bonds to their own crystal, and are bonded to the other: 10 O of Te₂O₅ (from Te to Sc) and 1 Sc of Sc₅Ge₃ (from Ge to O)."]}, "run_times": ["structure search with the learned potential PET-MAD and D3 (232 atoms): 1,684 s on 16 vCPUs (AMD EPYC).", "r²SCAN+rVV10 potentials and edges of a bulk crystal in our DFT code (14 atoms): 13 s on 16 vCPUs (AMD EPYC).", "HSE06 band edges of a bulk crystal in our DFT code (14 atoms): 17 s on 16 vCPUs (AMD EPYC).", "r²SCAN+rVV10 relaxation of a slab in our DFT code, 3 runs (64 to 232 atoms): 118 to 1,379 s each on 16 vCPUs (AMD EPYC).", "r²SCAN+rVV10 single point of a slab in our DFT code, 3 runs (64 to 232 atoms): 46 to 463 s each on 16 vCPUs (AMD EPYC)."]}